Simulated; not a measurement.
{"series": "Local modes of Ge_Si–O_i in α-quartz SiO₂, by charge", "what_changes": "the charge", "about": "These values are gathered from the members' own records, and the series may have further members that aren't given here. A pair of members is compared in the methods that have both. The methods disagree on it if two put it in opposite orders, each by more than any stated margin, and it's otherwise too close to tell if one is within that margin. Signs are counted likewise. A percentage is null where the mean size is within the margin. Agreement between methods doesn't show that they're right.", "quantities": [{"quantity": "the harmonic wavenumber of the highest local vibrational mode of the defect's light atoms and their neighbours, in cm⁻¹", "methods_and_checks": ["Plane-wave PAW DFT in VASP, by finite displacements, in cells of 64 to 224 sites. Each method relaxes the defect itself, on one fixed lattice. A mode counts as local only outside the host's phonon bands, so a defect with none may still vibrate faster than one whose mode lies in a gap between them. Another method's value is for the mode that is highest in r²SCAN, though it may not be that method's own highest. It's r²SCAN's value times their ratio, which may be from a smaller cell or fewer k-points. A small v is a vacancy. For modes of heavier atoms, r²SCAN passed a check against 45 measured lines in semiconductors, with none in an oxide. It found no mode for one. Its harmonic values of the rest were 2.0% off on average and 9% at worst, and its changes between defects in one host were 8% off, with the right sign in 269 of the 270 that were over 3%. HSE06 was about 2% off, and PBEsol and RPBE 3 to 4% too low."], "members": [{"member": "-2", "note": "In r²SCAN no such mode was found."}, {"member": "-1", "note": "In r²SCAN no such mode was found."}, {"member": "0", "note": "In r²SCAN it lies in the gap between the host's phonon bands, from 861 to 1062 cm⁻¹. The light atom with the largest share is O (50%), which is nearest to O at 1.48 Å and Si at 1.65 Å.", "r²SCAN": 975.0, "HSE06": 1053.0, "PBEsol": 956.0, "RPBE": 927.0}, {"member": "+2", "note": "In r²SCAN it lies 21% above the host's phonon bands. The light atom with the largest share is O (50%), which is nearest to O at 1.22 Å.", "r²SCAN": 1478.0, "HSE06": 1646.0, "PBEsol": 1413.0, "RPBE": 1376.0}], "agreement": {"margin": 10.0, "all methods": {"on_each_member's_sign": {"agree": 2, "disagree": 0}, "on_each_pair's_order": {"agree": 1, "disagree": 0}}, "HSE06 against r²SCAN": {"on_each_member's_sign": {"agree": 2, "disagree": 0}, "on_each_pair's_order": {"agree": 1, "disagree": 0}, "mean_difference": 123.0, "mean_absolute_difference_as_percent_of_the_mean_size": 10.0, "mean_absolute_difference_in_changes_between_members_as_percent_of_their_mean_size": 17.9}, "PBEsol against r²SCAN": {"on_each_member's_sign": {"agree": 2, "disagree": 0}, "on_each_pair's_order": {"agree": 1, "disagree": 0}, "mean_difference": -42.0, "mean_absolute_difference_as_percent_of_the_mean_size": 3.4, "mean_absolute_difference_in_changes_between_members_as_percent_of_their_mean_size": 9.1}, "RPBE against r²SCAN": {"on_each_member's_sign": {"agree": 2, "disagree": 0}, "on_each_pair's_order": {"agree": 1, "disagree": 0}, "mean_difference": -75.0, "mean_absolute_difference_as_percent_of_the_mean_size": 6.1, "mean_absolute_difference_in_changes_between_members_as_percent_of_their_mean_size": 10.7}}}]}